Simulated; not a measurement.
{"material": "P4/nbm BaAl₂Te₄(100) on P-4m2 InGaSb₂(100) [zincblende (110)]", "family": "junctions of semiconductors and insulators", "design": {"substrate": "InGaSb2", "film": "BaAl2Te4", "fit": 1}, "method": "One abrupt interface between two stoichiometric slabs in vacuum, at 0 K, with the film strained to the substrate. Indices are on the axes of each space group's standard setting. Each crystal was relaxed beforehand in r²SCAN+rVV10 in VASP. The learned potential PET-MAD ranked its faces and endings, and with D3 chose the arrangement, and but for magnetic metals and some other magnets set the film's thinning and inner displacements and each slab's far face, which DFT holds as they are. r²SCAN+rVV10 in our DFT code (PAW, 480 eV, dipole correction) relaxed up to 6 Å on each side of the interface, and the same atoms of each slab alone, for up to three pairs of endings. The values are those of the pair with the highest work of separation less the cost of its two cuts, which is the potential's less what the bare slabs gain in DFT. Band edges are those of the unstrained bulk crystals in HSE06, plus any spin–orbit shift from r²SCAN in VASP, lined up by the atoms' potentials in each slab's middle, and followed to the interface along any field there.", "check_against_measurements": {"summary": "The valence offsets were compared with published measurements on 103 pairs, whatever face was measured, and the conduction offsets on 40, many of them derived from measured gaps. They were 0.91 and 0.93 eV off (root mean square). Half of the valence offsets were within 0.38 eV, but 19 missed by over 1 eV, and the worst by 3.9 eV. Sorted afterwards, those with a face that is said to be made neutral by a partly filled plane, or with a warning of a field, did no better than predicting no change, and those with a gap of over 6 eV were about 1.2 eV off. The work and the dipole are unchecked. About a fifth of the library was added after this comparison: most of its magnets, ordered alloys and semimetals, every crystal of over 24 atoms, and those with Pr, Nd or a noble gas.", "properties": {"valence offset": {"bar": "missed, with a mean error in a change of 0.92 eV, against a bar of 0.35 and 1.76 for predicting no change", "least_change_taken_as_resolved": "0.95 eV"}, "conduction offset": {"bar": "missed, with a mean error in a change of 0.70 eV, against a bar of 0.35 and 1.42 for predicting no change", "least_change_taken_as_resolved": "0.95 eV"}}}, "warnings": ["Under this face, InGaSb₂'s ordered cell has planes with unlike shares of In and Ga, where a random alloy's are alike. So its bare levels and the values belong to this ordering and ending, and needn't be the alloy's.", "InGaSb₂ is a small ordered cell, which stands for a crystal whose mixed atoms are usually disordered. Its gap and band edges may differ from a random one's by a few tenths of an eV.", "Nothing tests how far the two crystals would react in time, or whether this interface could be grown. Other faces, endings or oxygen contents can give very different values."], "caution": "Some of these results are doubtful; see the notes after them.", "substrate": {"formula": "InGaSb2", "space_group": "P-4m2", "lattice_lengths_A": [4.445, 4.445, 6.388], "face": "(100)", "cells_in_the_ending": 1, "outer_planes_before_relaxing": "InSb, GaSb at 2.2 Å", "on_the_relaxed_bare_face": "each element's outermost atom lies at a depth of 0.0 Å for Sb, 0.7 Å for In and 2.4 Å for Ga", "hse06_gap_eV": 0.11, "r2scan_rvv10_gap_without_spin_orbit_coupling_eV": 0.06, "spin_orbit_coupling_included": true, "bare_ionisation_energy_eV": 4.44, "bare_electron_affinity_eV": 4.33}, "film": {"formula": "BaAl2Te4", "space_group": "P4/nbm", "lattice_lengths_A": [8.543, 8.543, 6.718], "face": "(100)", "cells_in_the_ending": 1, "outer_planes_before_relaxing": "Te₂, BaAl₂ at 1.4 Å, Te₂ at 2.9 Å", "on_the_relaxed_bare_face": "each element's outermost atom lies at a depth of 0.0 Å for Te, 1.4 Å for Al and 1.6 Å for Ba", "note": "The lattice lengths are the unstrained crystal's, and the bare levels the strained film's.", "hse06_gap_eV": 2.01, "r2scan_rvv10_gap_without_spin_orbit_coupling_eV": 1.94, "spin_orbit_coupling_included": true, "bare_ionisation_energy_eV": 5.71, "bare_electron_affinity_eV": 3.7}, "fit": "1 cell of BaAl₂Te₄(100) on 2 of InGaSb₂(100), with [001] along [001], in 56.8 Å² and 75 atoms; the film is strained by +4.1% and −4.9% in the plane and +0.6% along its normal", "values": {"valence_offset_eV": -1.71, "conduction_offset_eV": 0.19, "work_of_separation_J_per_m2": 0.22, "shortest_distance_across_A": 2.88, "interface_dipole_eV": -0.44, "alignment": "straddling (type I), with the lower conduction edge in InGaSb₂ and the higher valence edge in InGaSb₂"}, "standard_errors": {}, "definitions": {"valence_offset_eV": "The film's valence edge less the substrate's.", "conduction_offset_eV": "The film's conduction edge less the substrate's.", "work_of_separation_J_per_m2": "The energy to part the interface into two relaxed slabs, with the film still strained.", "shortest_distance_across_A": "The shortest distance between an atom of the substrate and one of the film.", "interface_dipole_eV": "How far joining raises the film's levels against the substrate's, from where a common vacuum level puts them."}, "search": ["the learned potential PET-MAD, with D3's dispersion, relaxed 32 placings of 2 pairs of endings, and has a work of separation of 0.22 J/m² for this one", "InGaSb₂ ends, before relaxing and in one cell of its face, in InSb, GaSb at 2.2 Å", "BaAl₂Te₄ ends, before relaxing and in one cell of its face, in Te₂, BaAl₂ at 1.4 Å, Te₂ at 2.9 Å", "InGaSb₂'s indices are on its ordered cell's axes, and its (100) is the (110) face of its parent zincblende"], "other_endings": ["in the same DFT with InGaSb₂ ending in GaSb, InSb at 2.2 Å, which ranks 0.03 J/m² behind: valence offset −1.06 eV, conduction offset +0.84 eV, dipole +0.06 eV and work of separation 0.19 J/m², with a bare ionisation energy of 4.59 eV for InGaSb₂ and Te–Sb nearest across (its joined cell's furthest atom, of Ga, moved 0.70 Å)"], "bonding": "shortest distance across 2.88 Å (Te–Sb, the film's atom first); contacts within 1.17 times their covalent radii and 0.7 Å of both atoms' shortest: Te–Sb 1.8 per nm² at 2.88 Å, Te–In 1.8 per nm² at 2.98 Å, Ba–In 1.8 per nm² at 3.67 Å, Ba–Sb 1.8 per nm² at 3.78 Å", "structure": {"cell_A": [[0.0, 6.388, 0.0], [-8.889, 0.0, 0.0], [0.0, 0.0, 56.0]], "symbols": "Ga Sb In Sb Ga Sb In Sb Ga Sb In Sb Ga Sb In Sb Ga Sb In Sb Ga Sb In Sb Ga Sb In Sb Ga Sb In Sb Ga Sb In Sb Ga Sb In Sb Te Te Ba Al Al Te Te Te Te Ba Al Al Te Te Te Te Ba Al Al Te Te Te Te Ba Al Al Te Te Te Te Ba Al Al Te Te", "substrate_atoms": 40, "positions_from_the_learned_potential_A": [[-2.23, 2.76, 7.62], [-4.45, 1.56, 6.76], [-4.44, 0.08, 9.2], [-2.22, 4.74, 9.36], [-2.22, 3.19, 11.52], [-4.44, 1.71, 11.52], [-4.44, 0.0, 13.75], [-2.22, 4.68, 13.75], [-2.22, 3.19, 15.97], [-4.44, 1.71, 15.97], [-4.44, 0.0, 18.19], [-2.22, 4.68, 18.19], [-2.22, 3.19, 20.41], [-4.44, 1.71, 20.41], [-4.46, 0.04, 22.67], [-2.24, 4.67, 22.63], [-2.16, 3.06, 24.8], [-4.54, 1.8, 24.87], [-4.62, 6.01, 26.63], [-1.95, 5.08, 26.56], [-6.67, 2.76, 7.62], [-0.0, 1.56, 6.76], [-8.89, 0.08, 9.2], [-6.67, 4.74, 9.36], [-6.67, 3.19, 11.52], [0.0, 1.71, 11.52], [0.0, 0.0, 13.75], [-6.67, 4.68, 13.75], [-6.67, 3.19, 15.97], [0.0, 1.71, 15.97], [0.0, 0.0, 18.19], [-6.67, 4.68, 18.19], [-6.67, 3.19, 20.41], [0.0, 1.71, 20.41], [-0.01, 6.38, 22.63], [-6.67, 4.69, 22.62], [-6.81, 3.29, 24.88], [-8.86, 1.59, 24.92], [-8.55, 0.42, 27.6], [-6.81, 4.43, 27.26], [-1.7, 0.98, 49.23], [-4.81, 4.16, 49.24], [-7.7, 2.57, 47.58], [-3.25, 2.57, 47.86], [-3.25, 5.76, 47.84], [-1.78, 4.17, 46.35], [-4.72, 0.97, 46.35], [-0.31, 0.96, 44.9], [-6.2, 4.19, 44.89], [-3.26, 2.57, 43.46], [-7.7, 2.57, 43.46], [-7.7, 5.77, 43.45], [-0.29, 4.17, 42.0], [-6.22, 0.96, 42.0], [-1.78, 0.96, 40.61], [-4.74, 4.17, 40.61], [-7.7, 2.57, 39.16], [-3.26, 2.57, 39.15], [-3.26, 5.76, 39.16], [-1.77, 4.18, 37.7], [-4.74, 0.96, 37.7], [-0.3, 0.96, 36.31], [-6.21, 4.19, 36.32], [-3.26, 2.57, 34.86], [-7.7, 2.57, 34.87], [-7.7, 5.77, 34.86], [-0.28, 4.18, 33.38], [-6.23, 0.97, 33.38], [-1.71, 0.99, 32.02], [-4.76, 4.16, 32.06], [-7.65, 2.63, 30.49], [-3.29, 2.54, 30.63], [-3.27, 5.78, 30.69], [-1.72, 4.16, 29.27], [-4.82, 0.94, 29.27]], "relaxed_positions_A": [[-2.23, 2.76, 7.62], [-4.45, 1.56, 6.76], [-4.44, 0.08, 9.2], [-2.22, 4.74, 9.36], [-2.22, 3.19, 11.52], [-4.44, 1.71, 11.52], [-4.44, 0.0, 13.75], [-2.22, 4.68, 13.75], [-2.22, 3.19, 15.97], [-4.44, 1.71, 15.97], [-4.44, 0.0, 18.19], [-2.22, 4.68, 18.19], [-2.22, 3.19, 20.41], [-4.44, 1.71, 20.41], [-4.45, 0.04, 22.66], [-2.24, 4.68, 22.63], [-2.15, 3.08, 24.8], [-4.53, 1.8, 24.87], [-4.61, 5.99, 26.61], [-1.91, 5.13, 26.56], [-6.67, 2.76, 7.62], [-0.0, 1.56, 6.76], [-8.89, 0.08, 9.2], [-6.67, 4.74, 9.36], [-6.67, 3.19, 11.52], [0.0, 1.71, 11.52], [0.0, 0.0, 13.75], [-6.67, 4.68, 13.75], [-6.67, 3.19, 15.97], [0.0, 1.71, 15.97], [0.0, 0.0, 18.19], [-6.67, 4.68, 18.19], [-6.67, 3.19, 20.41], [0.0, 1.71, 20.41], [-0.01, 6.38, 22.63], [-6.67, 4.69, 22.62], [-6.81, 3.27, 24.87], [-8.86, 1.58, 24.93], [-8.56, 0.48, 27.65], [-6.84, 4.45, 27.25], [-1.69, 0.97, 49.25], [-4.8, 4.15, 49.26], [-7.69, 2.56, 47.6], [-3.25, 2.56, 47.89], [-3.25, 5.75, 47.87], [-1.78, 4.16, 46.37], [-4.72, 0.96, 46.37], [-0.3, 0.94, 44.92], [-6.19, 4.18, 44.91], [-3.25, 2.56, 43.48], [-7.69, 2.56, 43.48], [-7.7, 5.76, 43.47], [-0.29, 4.16, 42.02], [-6.21, 0.95, 42.02], [-1.77, 0.95, 40.63], [-4.73, 4.16, 40.63], [-7.7, 2.56, 39.18], [-3.25, 2.56, 39.17], [-3.25, 5.75, 39.18], [-1.76, 4.17, 37.72], [-4.74, 0.95, 37.73], [-0.29, 0.95, 36.34], [-6.21, 4.18, 36.34], [-3.25, 2.56, 34.88], [-7.69, 2.56, 34.89], [-7.7, 5.76, 34.88], [-0.28, 4.17, 33.42], [-6.23, 0.96, 33.42], [-1.72, 0.98, 32.05], [-4.74, 4.15, 32.09], [-7.65, 2.64, 30.47], [-3.3, 2.52, 30.64], [-3.26, 5.77, 30.69], [-1.74, 4.13, 29.26], [-4.82, 0.93, 29.27]], "largest_force_eV_per_A": 0.036}, "notes_on_the_results": {"warnings": ["r²SCAN inverts InGaSb₂'s bands, at least with spin–orbit coupling, so its shifts are those of its p and s levels at Γ, which were told apart once beforehand. Its edges are less sure for that."]}, "run_times": ["structure search with the learned potential PET-MAD and D3 (75 atoms): 131 s on 16 vCPUs (AMD EPYC).", "r²SCAN+rVV10 potentials and edges of a bulk crystal in our DFT code, 2 runs (4 to 14 atoms): 4 to 7 s each on 16 vCPUs (AMD EPYC).", "HSE06 band edges of a bulk crystal in our DFT code, 2 runs (4 to 14 atoms): 6 to 13 s each on 16 vCPUs (AMD EPYC, Intel Xeon).", "r²SCAN+rVV10 relaxation of a slab in our DFT code, 5 runs (35 to 75 atoms): 37 to 144 s each on 16 vCPUs (AMD EPYC, Intel Xeon).", "r²SCAN+rVV10 single point of a slab in our DFT code, 5 runs (35 to 75 atoms): 42 to 148 s each on 16 vCPUs (Intel Xeon)."]}